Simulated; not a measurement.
{"property": "how strain changes a point defect's energies", "host": "polar Hf0.5Zr0.5O2 with its cations ordered", "formula": "HfZrO4", "defect": "F on a site of O paired with F on a site of O", "symbol": "F_O–F_O", "method": "Plane-wave PAW DFT, in a supercell of 144 sites with one k-point away from Γ, Gaussian smearing of 0.01 eV and no symmetry, at 0 K and without vibrations, dispersion or spin–orbit coupling. Each charge starts from its own lowest site, structure and spin, which a search of many sites, rebonded shapes and random moves had found in r²SCAN and HSE06, without strain and with an older build. HSE06 relaxed the atoms to 0.005 eV/Å without strain, and to 0.01 at each strain of the series. DD-r²SCAN and r²SCAN each moved the atoms again, without strain. Each method has its own lattice and elastic constants, and its cutoff's middle is 510 eV in HSE06, 570 eV in DD-r²SCAN and 570 eV in r²SCAN. DD-r²SCAN is a dielectric-dependent global hybrid on r²SCAN, whose 20.5% of exact exchange is the inverse of r²SCAN's optical permittivity. Each relaxed cell was searched for lower electronic states. A strained one starts from the unstrained structure and magnetic order, so another form may come lower under strain. Dipoles come from the stress less the perfect supercell's, averaged over the defect's own symmetry. Charged formation energies have Kumagai and Oba's correction, with r²SCAN's static permittivity and its slope in the strain. Their dipoles take the band edge's own slope, in place of the program's estimated offset.", "known_error": "Against measurements, and as a share of their mean size, HSE06 missed the volumes of 12 dopants in Si, Ge, GaAs and diamond by 20% on average, the pressure shifts of 16 levels in Si, Ge, GaAs and InP by 19%, and the traceless dipoles of 6 defects in Si and diamond by 26%, with every clear sign right. Most of those levels' shifts are largely the band's own. No other host was checked, and so no oxide or nitride.", "definitions": "Strain and stress are positive in tension. The conventional cell's a lies along x and its b in the plane of x and y, and tensors are listed as xx, yy, zz, yz, xz and xy. The elastic dipole is minus the formation energy's slope in the strain, with the atoms' chemical potentials fixed. The relaxation volume is that energy's slope in the pressure, where 1 Å³ is 6.24 meV/GPa. It's the crystal's change of volume at a fixed number of sites. An atom's listed neighbours are only its nearest, and may leave out bonds that are over about a tenth longer. A charged defect's values depend on where its electrons go, and have the Fermi level tied to the valence band's top unless they name the conduction band. Where a strain splits either edge, dipoles and slopes take its mean, while the series takes the highest valence state and the lowest conduction one. Under biaxial strain the crystal is a film on the named plane with a free face, and under uniaxial stress a bar along the named direction with free sides, both by linear elasticity. The values hold only for the printed form and its copies under the host's symmetry. Any form on an unlike site or along an unlike bond wasn't strained, though it can lie close in energy and have slopes of the other sign.", "notes": ["At the charge +2: In the search this pair lay above its separated parts at every Fermi level, so it isn't bound, and would last only while they can't move."], "host_crystal": {"space_group": "Pc", "a_b_c_Å": {"HSE06": [5.256, 5.046, 5.072], "DD-r²SCAN": [5.242, 5.034, 5.059], "r²SCAN": [5.265, 5.051, 5.078]}, "β_in_HSE06_degrees": 90.2, "volume_per_atom_Å3": {"HSE06": 11.21, "DD-r²SCAN": 11.13, "r²SCAN": 11.25}, "bulk_modulus_GPa": {"HSE06": 215, "DD-r²SCAN": 227, "r²SCAN": 214}, "elastic_constants_in_HSE06_GPa": {"C11": 370, "C12": 141, "C13": 105, "C22": 415, "C23": 132, "C25": 3, "C33": 406, "C35": 3, "C44": 95, "C46": -2, "C55": 88, "C66": 130}, "band_gap_eV": {"HSE06": 5.63, "DD-r²SCAN": 6.36, "r²SCAN": 4.47}, "gap_under_pressure_meV_per_GPa": {"HSE06": 10.9, "DD-r²SCAN": 13.5, "r²SCAN": 13.0}, "dipole_to_add_per_unit_charge_for_the_conduction_band_in_HSE06_eV": [-0.3, 3.6, 4.3, 0.0, 0.6, 0.0]}, "states": [{"charge": 2, "net_spin_μB": 0, "structure_in_HSE06": {"point_group_within_0.1_Å": "1", "in_words": "One F has 1 Zr at 2.15 Å, 1 Hf at 2.26 Å, 1 Zr at 2.32 Å and 1 O at 2.46 Å, and lies on a site of O, which in the perfect crystal has 3 neighbours at a mean 2.10 Å. One F has 2 Hf at 2.15 to 2.26 Å, 1 Zr at 2.35 Å and 1 O at 2.51 Å, and lies on a site of O, which in the perfect crystal has 3 neighbours at a mean 2.11 Å.", "nearest_atoms_Å": ["F -0.63 0.00 1.20", "F 0.61 -0.01 -1.21", "Hf 1.57 1.78 -0.53", "Zr -1.52 1.78 2.02", "Hf -1.25 -1.15 -0.63", "Zr 1.26 -1.07 2.02", "Zr 1.22 -1.10 -3.21", "O 0.12 -2.29 0.67", "O -0.09 -2.33 -1.87"]}, "Bader_charges_and_volumes_in_HSE06": "F -0.82 e and 11.2 Å³; F -0.82 e and 11.3 Å³; the perfect host's Hf +2.78 e and 9.7 Å³; the perfect host's O -1.38 e and 11.9 Å³; the perfect host's Zr +2.74 e and 9.8 Å³", "elastic_dipole_eV": {"HSE06": [5.4, -0.9, 1.8, 3.2, 0.4, 0.1], "DD-r²SCAN": [4.9, -1.6, 1.2, 3.2, 0.4, 0.0], "r²SCAN": [5.0, -1.1, 1.2, 3.1, 0.4, 0.0]}, "relaxation_volume_Å3": {"HSE06": 1.8, "DD-r²SCAN": 1.2, "r²SCAN": 1.4}, "relaxation_volume_with_the_Fermi_level_at_the_conduction_band_Å3": {"HSE06": 5.3, "DD-r²SCAN": 5.5, "r²SCAN": 5.6}, "slopes_of_the_formation_energy": {"meV_per_%_of_biaxial_strain": {"(0 0 1)": {"HSE06": -35, "DD-r²SCAN": -26, "r²SCAN": -31}}, "meV_per_%_of_strain_under_uniaxial_stress": {"[1 0 0]": {"HSE06": -54, "DD-r²SCAN": -52, "r²SCAN": -51}}}}, {"charge": -2, "net_spin_μB": 0, "structure_in_HSE06": {"point_group_within_0.1_Å": "1", "in_words": "One F has 1 Zr at 2.11 Å, 1 Hf at 2.11 Å, 1 Zr at 2.31 Å and 2 O at 2.45 to 2.50 Å, and lies 0.53 Å from a site of O, which in the perfect crystal has 3 neighbours at a mean 2.10 Å. One F has 1 Hf at 2.17 Å, 1 Zr at 2.20 Å, 1 Zr at 2.36 Å, 1 O at 2.52 Å and 1 F at 2.52 Å, and lies 0.31 Å from a site of O, which in the perfect crystal has 3 neighbours at a mean 2.10 Å. The host's other largest moves are O by 0.85 Å, Zr by 0.49 Å, Zr by 0.46 Å and O by 0.40 Å.", "nearest_atoms_Å": ["F -1.25 -0.17 -0.09", "F 1.25 0.14 0.09", "Zr -2.10 1.05 1.40", "Hf -1.96 -1.46 -1.60", "Hf 0.63 1.36 -1.59", "Zr 0.12 -1.16 1.47", "Zr 3.02 1.34 1.09", "O -0.24 -0.35 -2.32", "O -0.76 -2.61 -0.19", "O 1.94 2.54 -0.23", "O -2.79 0.41 3.26", "O 0.00 -0.74 3.61"]}, "Bader_charges_and_volumes_in_HSE06": "F -0.83 e and 10.0 Å³; F -0.84 e and 10.9 Å³", "elastic_dipole_eV": {"HSE06": [-2.4, 9.6, 16.8, 2.6, -5.1, 0.7], "DD-r²SCAN": [-2.6, 9.7, 17.0, 2.7, -5.4, 0.8], "r²SCAN": [-2.6, 8.9, 16.9, 2.6, -5.0, 0.7]}, "relaxation_volume_Å3": {"HSE06": 5.7, "DD-r²SCAN": 5.6, "r²SCAN": 5.7}, "relaxation_volume_with_the_Fermi_level_at_the_conduction_band_Å3": {"HSE06": 2.2, "DD-r²SCAN": 1.3, "r²SCAN": 1.5}, "slopes_of_the_formation_energy": {"meV_per_%_of_biaxial_strain": {"(0 0 1)": {"HSE06": 25, "DD-r²SCAN": 31, "r²SCAN": 39}}, "meV_per_%_of_strain_under_uniaxial_stress": {"[1 0 0]": {"HSE06": 80, "DD-r²SCAN": 86, "r²SCAN": 84}}}}], "levels": [{"transition": "(+2/-2)", "notes": ["These charges' lowest forms are different centres, on unlike sites, along unlike axes or with their parts exchanged. So this level and its shifts hold only if the defect can move from one to the other."], "above_the_valence_band_eV": {"HSE06": 5.09, "DD-r²SCAN": 5.5, "r²SCAN": 4.25}, "growth_of_its_distance_from_the_valence_band_meV_per_GPa": {"HSE06": 6, "DD-r²SCAN": 7, "r²SCAN": 7}, "growth_of_its_distance_from_the_conduction_band_meV_per_GPa": {"HSE06": 5, "DD-r²SCAN": 7, "r²SCAN": 6}}], "agreement_of_the_methods": "Each of the defect's volumes and slopes has 3 methods. Of the 10 that aren't close to zero, they agree on every sign, and their range is a median 18% of the largest size. They agree on the order of the charges' volumes.", "series_in_HSE06": {"hydrostatic_pressure": {"volume_change_%": [-1.5, 0.0, 1.5], "pressure_GPa": [3.38, 0.0, -3.06], "band_gap_eV": [5.668, 5.627, 5.598], "charge_+2": {"change_in_formation_energy_meV": [31, 0, -45], "the_same_at_the_conduction_band_meV": [113, 0, -102], "mean_distance_from_F_to_its_2_nearest_Zr_Å": [2.219, 2.235, 2.25], "mean_distance_from_F_to_its_2_nearest_Hf_Å": [2.189, 2.204, 2.219]}, "charge_-2": {"change_in_formation_energy_meV": [114, 0, -106], "mean_distance_from_F_to_its_2_nearest_Zr_Å": [2.193, 2.206, 2.219], "mean_distance_from_F_to_its_1_nearest_Hf_Å": [2.16, 2.167, 2.175]}, "(+2/-2)_between_different_centres_above_the_valence_band_eV": [5.107, 5.086, 5.071]}, "biaxial_strain_on_(0 0 1)": {"strain_%": [-2.0, -1.0, 0.0, 1.0, 2.0], "stress_GPa": [-10.21, -4.89, 0.0, 4.36, 8.01], "volume_change_per_unit_strain": 1.42, "band_gap_eV": [5.648, 5.638, 5.627, 5.625, 5.643], "rise_of_the_valence_top_beyond_its_mean_slope_meV": [0, -1, 0, -4, -19], "charge_+2": {"change_in_formation_energy_meV": [70, 33, 0, -42, -101], "the_same_at_the_conduction_band_meV": [112, 56, 0, -46, -68], "mean_distance_from_F_to_its_2_nearest_Zr_Å": [2.19, 2.212, 2.235, 2.258, 2.282], "mean_distance_from_F_to_its_2_nearest_Hf_Å": [2.16, 2.181, 2.204, 2.227, 2.252]}, "charge_-2": {"change_in_formation_energy_meV": [-104, -36, 0, 24, 61], "mean_distance_from_F_to_its_2_nearest_Zr_Å": [2.193, 2.199, 2.206, 2.214, 2.222], "mean_distance_from_F_to_its_1_nearest_Hf_Å": [2.157, 2.163, 2.167, 2.169, 2.169]}, "(+2/-2)_between_different_centres_above_the_valence_band_eV": [5.043, 5.069, 5.086, 5.103, 5.127]}, "uniaxial_stress_along_[1 0 0]": {"strain_%": [-1.0, 0.0, 1.0], "stress_GPa": [-3.24, 0.0, 2.98], "volume_change_per_unit_strain": 0.55, "band_gap_eV": [5.607, 5.627, 5.648], "charge_+2": {"change_in_formation_energy_meV": [55, 0, -53], "the_same_at_the_conduction_band_meV": [16, 0, -10], "mean_distance_from_F_to_its_2_nearest_Zr_Å": [2.227, 2.235, 2.243], "mean_distance_from_F_to_its_2_nearest_Hf_Å": [2.197, 2.204, 2.211]}, "charge_-2": {"change_in_formation_energy_meV": [-86, 0, 78], "mean_distance_from_F_to_its_2_nearest_Zr_Å": [2.204, 2.206, 2.208], "mean_distance_from_F_to_its_1_nearest_Hf_Å": [2.166, 2.167, 2.169]}, "(+2/-2)_between_different_centres_above_the_valence_band_eV": [5.051, 5.086, 5.119]}}, "run_times": ["HSE06 relaxation and search for lower states of the perfect supercell, in the DFT code (144 atoms): 38 s on one H100.", "HSE06 relaxation and search for lower states, in the DFT code, 2 runs (144 atoms): 45 s each on one H200.", "HSE06 relaxations and searches for lower states under strain of the perfect supercell, in the DFT code, 2 runs (144 atoms): 71 to 140 s each on one H200.", "HSE06 relaxations and searches for lower states under strain of the perfect supercell, in the DFT code (144 atoms): 72 s on one H100.", "HSE06 relaxations and searches for lower states under strain, in the DFT code, 2 runs (144 atoms): 262 to 345 s each on one H200.", "DD-r²SCAN relaxation and search for lower states of the perfect supercell, in the DFT code (144 atoms): 51 s on one H100.", "DD-r²SCAN relaxation and search for lower states, in the DFT code, 2 runs (144 atoms): 49 to 70 s each on one H200.", "r²SCAN relaxation and search for lower states of the perfect supercell, in the DFT code (144 atoms): 185 s on 8 vCPUs (AMD EPYC).", "r²SCAN relaxation and search for lower states, in the DFT code, 2 runs (144 atoms): 305 to 682 s each on 8 vCPUs (AMD EPYC)."]}